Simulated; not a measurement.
{"formula": "Y2TiPt9", "space_group": "P4/mmm", "property": "Bader charges", "method": {"name": "r²SCAN, with Bader's analysis of the density", "program": "our DFT code", "known_error": "In our tests on over 100 crystals, our DFT code's and VASP's mean charges of an element differed by 0.01 e in the median, and by about 0.3 e at most, in perchlorates, where our DFT code's match a calculation with all the electrons."}, "notes": ["Sites are numbered by element in the order of the structure's list, and are given only where an element's atoms differ by 0.05 e or more.", "A Bader charge is not an oxidation state: in a salt it's usually smaller, and in an alloy it also counts how the atoms share the space.", "Our own script averages the atoms' charges, and gives any maximum of the density on a bond between two like atoms of a non-metal or metalloid to those atoms.", "Electrons between the atoms, as in an electride, count as an atom's unless the density has a maximum there.", "The values leave out spin–orbit coupling."], "structure": {"cell": {"a": 4.04, "c": 12.109}, "sites": [["Y", "2g", 0, 0, 0.3298], ["Ti", "1a", 0, 0, 0], ["Pt", "1c", 0.5, 0.5, 0], ["Pt", "2e", 0, 0.5, 0.5], ["Pt", "2h", 0.5, 0.5, 0.3263], ["Pt", "4i", 0, 0.5, 0.1527]], "relaxed_in": "r²SCAN", "starting_structure": "a guess, made by putting other elements into a known structure and scaling its cell"}, "values": {"mean_charges_e": {"Y": 1.8, "Ti": 1.71, "Pt": -0.59}, "charges_of_unlike_sites_e": {"Pt1": -0.45, "Pt2": -0.61, "Pt3": -0.65, "Pt4": -0.58}, "mean_basin_volumes_Å3": {"Y": 12.1, "Ti": 8.8, "Pt": 18.3}}, "ground_state": {"method": "r²SCAN", "program": "our DFT code", "energy_above_hull_meV_per_atom": 1, "magnetic_order": "none"}, "run_times": {"this_property": ["Our DFT code, r²SCAN single point with Bader charges (12 atoms, 432 k-points): 25 s on 4 vCPUs (AMD EPYC)."]}}